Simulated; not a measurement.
{"formula": "La6IrBr10", "space_group": "P-1", "property": "orbital make-up of the electronic states", "method": {"name": "r²SCAN+rVV10, with Löwdin's projections of the states", "program": "our DFT code", "known_error": "In our tests on 61 crystals, our DFT code and VASP agreed within 0.05 eV on a centre and 1 point on a share nine times in ten, but another choice of orbitals often changes a share by 10 to 60% of itself, and typically moves a centre by 0.1 eV, or by 0.3 for an early metal's d and 0.7 for a metal's p."}, "notes": ["Our DFT code projects the states on free atoms' orbitals, made orthogonal by Löwdin's method, and our own script averages over energy, so counts and shares are approximate.", "A shell's centre is the mean energy of the middle 80% of its filled states, over all its element's atoms, and its marks are the means around their 10% and 90% points. Its count includes its share of the bonds, so a formally empty shell has one too.", "Energies are from the valence-band top, and states are counted down to −12 eV, or −17 for La 5d and Br 4p. A shell may have gaps between its marks, so its centre is a mean and needn't be a level. Weight in a distant band can pull a mark far out, and the centre too.", "The shares of the highest filled and the lowest empty state are means over any states that are degenerate with them. Those within 0.3 eV can differ, since a flatter band nearby can outweigh that state.", "The rest of the states lies in shells that aren't named, such as most elements' outer s, or in no orbital, as between the atoms. Most metals' empty p shells aren't projected on, so their neighbours' counts and shares take in part of that weight.", "The d shell of La is wide enough to take in part of the neighbours' states, so its weight in the filled states can be too high.", "The f shell of La is empty in the free atom, so its count is mixed in from other states, and its weight in the filled states depends much on the projection.", "r²SCAN puts the empty f levels of La too low, so their share of the lowest empty states can be too high.", "These states are calculated without spin–orbit coupling, which would split Br 4p and Ir 5d.", "The remaining notes are on the crystal's structure and ground state.", "r²SCAN+rVV10 can choose the wrong magnetic order, or give one to a crystal that really has none."], "caution": "The crystal's structure or ground state is in some doubt; see the notes after the results.", "values": {"filled_shells": {"La 5d": {"electrons_per_atom": 1.8, "centre_eV": -3.27, "lower_mark_eV": -6.5, "upper_mark_eV": -0.2}, "La 4f": {"electrons_per_atom": 0.2, "centre_eV": -3.14, "lower_mark_eV": -5.3, "upper_mark_eV": -0.2}, "Ir 5d": {"electrons_per_atom": 7.7, "centre_eV": -3.04, "lower_mark_eV": -3.4, "upper_mark_eV": -2.7}, "Br 4p": {"electrons_per_atom": 5.3, "centre_eV": -5.05, "lower_mark_eV": -6.0, "upper_mark_eV": -4.2}}, "shares_within_0.3_eV_of_the_valence_band_top_percent": {"La 5d": 74, "La 4f": 6, "Br 4p": 5, "the rest": 15}, "shares_within_0.3_eV_of_the_conduction_band_bottom_percent": {"La 5d": 72, "La 4f": 8, "Br 4p": 5, "the rest": 15}, "shares_of_the_highest_filled_state_percent": {"La 5d": 69, "La 4f": 8, "Br 4p": 6, "the rest": 17}, "shares_of_the_lowest_empty_state_percent": {"La 5d": 74, "La 4f": 6, "Br 4p": 5, "the rest": 14}}, "structure": {"cell": {"a": 7.735, "b": 9.499, "c": 9.586, "alpha": 111.11, "beta": 97.33, "gamma": 108.22}, "sites": [["La", "2i", 0.0157, 0.6942, 0.8954], ["La", "2i", 0.1355, 0.0495, 0.7481], ["La", "2i", 0.3852, 0.1583, 0.2017], ["Ir", "1a", 0, 0, 0], ["Br", "2i", 0.0983, 0.3743, 0.8322], ["Br", "2i", 0.1819, 0.7241, 0.6282], ["Br", "2i", 0.2634, 0.0692, 0.4551], ["Br", "2i", 0.3898, 0.4897, 0.2868], ["Br", "2i", 0.442, 0.8241, 0.0765]], "relaxed_in": "r²SCAN+rVV10", "starting_structure": "a guess, made by putting other elements into another crystal's structure, and relaxing or resizing it with learned potentials"}, "ground_state": {"method": "r²SCAN+rVV10", "program": "our DFT code", "energy_above_hull_meV_per_atom": 36, "magnetic_order": "antiferromagnetic"}, "notes_on_the_results": {"notes": ["The remaining notes are on the crystal's structure and ground state.", "Each spin is spread over several atoms or lies between them. The spin density's absolute value adds up to 1.27 μB per formula unit, and the moments within atomic spheres, without their signs, to 0.39. The state that counts as parallel spins has a net moment of 1.00 μB per formula unit.", "The ground state's band edges weren't searched for again with spin–orbit coupling, so its gap with that may be too wide.", "In r²SCAN+rVV10, a gap as narrow as this crystal's is often half the real one, or less.", "Another opposed order of its spins, which wasn't relaxed, may lie as low, and would have somewhat different moments and bands."]}, "run_times": {"this_property": ["Our DFT code, r²SCAN+rVV10 single point with density of states (34 atoms, 36 k-points, 210-point k-mesh for the density of states, spin-polarised): 11 min on 16 vCPUs (Intel Xeon)."]}}